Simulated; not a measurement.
{"what": "One Ar atom of 50 eV hits α-quartz SiO₂(0001) with 9.7 geminal silanols per nm², after 6.3 exchanges per nm² of OH for F, along the normal, as an ion from a plasma would", "aimed_at": "point 1 of an evenly scattered sequence", "series": "Other records change one of the energy, the projectile, the angle, the aim and the surface.", "method": "Born–Oppenheimer dynamics on r²SCAN forces from plane-wave PAW DFT in VASP, at a cutoff of 400 eV, with the PAW files Si_GW, O_GW_new, H_GW, F_GW_new and Ar_GW, the Γ point, Gaussian smearing of 0.08 eV and no dipole correction. Our script moved the atoms by velocity Verlet, with a varying time step. The slab was relaxed in r²SCAN, to forces of 0.03 eV/Å, and starts at rest, with no thermal or zero-point motion. The Ar arrives as a neutral atom with 50 eV far from the surface, and stands for an ion that has been neutralised on its way in. The atoms at the slab's back are on weak springs, with friction and a mass of at least 16 daltons, so that they take up the shock as a deep solid would. Atoms over 4.8 Å to the side of the first contact have a weaker friction, which takes up what would have spread sideways, unless the projectile has touched them or they're off their sites. Spin-polarised states are tried as atoms come loose. They're also tried every 70 steps while a bond is broken. If a trial's state is lower, and the atom or group that gains the moment is loose, that gets the difference back as motion, having been pulled back by too high a state. Otherwise the difference is lost. Whatever comes clear of the slab is taken out of the cell, and its energy is corrected for the rest of its way by calculating it and the slab apart. The run ends 60 fs after the last atom had 1 eV or was on its way out, or at a limit of time or steps. It goes on for up to 510 fs after the hardest collision while a halogen, or a projectile heavier than He, is driven in and most of the energy is potential, since it may then rebound. If a bond has changed, an atom other than H is over 2 Å from its place, or the slab has gained or lost an atom, it's then relaxed with its back held, which is a sudden quench.", "surface": "The slab was cut from the bulk crystal, with five planes of Si. Its lowest layers are held at the bulk's places, and their cut bonds are capped with OH. Its top was annealed with the learned potential PET-MAD-S 1.6, and r²SCAN+rVV10 then chose among several forms. The modified layer is the lowest of 8,258 structures that a search on learned potentials tried, of which r²SCAN+rVV10 in our DFT code relaxed and ranked the best. It needn't be the form that a plasma leaves. The cell is Si₃₅O₇₅F₉H₁₉, over 144 Å², and 9.5 Å thick. Here only 49 atoms count as its back, and the rest are free. Before the impact, as judged by distance, 9 of the cell's 9 F atoms are already bonded to the host (as 5 SiF and 2 SiF₂).", "known_errors": "This is one trajectory, and no yield or mean. The first collision changes smoothly with the aim and the energy, but what leaves and what damage stays can change wholly with a shift of a few tenths of an Å, as a real surface's vibrations would bring. The surface is undamaged, where one under a plasma is soon disordered. The electrons stay in their ground state, so an ion's neutralisation energy and any heating of the electrons are left out. Along the part of its path that lies no more than 1 Å outside the slab, Lindhard and Scharff's formula puts the projectile's loss to them at 1.1 eV (2% of its energy), which is only a rough guide for so slow an atom, and ignores the slab's gap, which should lessen it. The usual cells' sizes and frictions were tested with the learned potential NEP89 and a ZBL repulsion, on 780 impacts of Ar at 25 to 75 eV on 13 surfaces, against cells of about 800 to 1,500 atoms, which for the amorphous ones were wider but no deeper. The projectile's fate was the same in 97%, and the energy that it kept differed by a mean 0.4% of the impact's. Where either cell lost an atom off its top, both lost as many in about 70%. The counts of broken bonds differed by 28% of their mean. This sort of impact hasn't been checked against measurements.", "doubts": ["Some of these results are doubtful; see the notes after them."], "depths": "Depths count down from the host's top, which is the highest atom of its own elements in the slab at rest, outside any loose molecule, and are negative above that. Bonds are judged by distance.", "first_atoms_near_the_line_of_flight_in_r²SCAN": [{"atom": "F", "depth_Å": 0.02, "off_the_line_by_Å": 0.42, "bonded_to": "1 Si", "its_shortest_bond_Å": 1.61, "Bader_charge_e": -0.84}, {"atom": "H", "depth_Å": 0.09, "off_the_line_by_Å": 1.7, "bonded_to": "1 O", "its_shortest_bond_Å": 0.98, "Bader_charge_e": 0.72}, {"atom": "Si", "depth_Å": 1.11, "off_the_line_by_Å": 1.58, "bonded_to": "3 O and 1 F", "its_shortest_bond_Å": 1.59, "Bader_charge_e": 3.23}, {"atom": "O", "depth_Å": 2.33, "off_the_line_by_Å": 1.3, "bonded_to": "2 Si", "its_shortest_bond_Å": 1.61, "Bader_charge_e": -1.62}], "outcome_in_r²SCAN": "The Ar is reflected, and keeps 1.10 eV (2.2% of its energy). Nothing else leaves within 471 fs. Once relaxed, atoms of the slab that have moved by over 1 Å: 5 H (the deepest began 0.2 Å beneath the host's top), of which 3 took a like atom's place (3 with no change of bonds, as when a group turns). The furthest move is 1.63 Å. Bonds between its remaining atoms that are broken: none. New ones: none.", "the_trajectory_in_r²SCAN": {"fs": 471, "steps": 378, "the_projectile's_greatest_depth_Å": 1.09, "its_closest_approaches_Å": {"F": 1.37, "H": 1.78, "O": 1.97, "Si": 2.35}, "what_came_clear": [{"what": "Ar", "through": "the top", "clear_after_fs": 231, "kinetic_energy_far_away_eV": 1.1, "degrees_from_the_normal": 26, "turned_by_degrees": 154, "cost_of_the_rest_of_its_way_when_taken_out_eV": 0.03}], "greatest_kinetic_energy_of_one_of_the_slab's_atoms_eV": {"Si": {"in_the_trajectory": 8.96, "from_a_head-on_collision_of_two_free_atoms": 48.48}, "O": {"in_the_trajectory": 11.36, "from_a_head-on_collision_of_two_free_atoms": 40.84}, "H": {"in_the_trajectory": 0.74, "from_a_head-on_collision_of_two_free_atoms": 4.8}, "F": {"in_the_trajectory": 20.28, "from_a_head-on_collision_of_two_free_atoms": 43.68}}, "where_the_energy_is_at_the_end_eV": {"the_motion_of_all_that_left": 1.1, "the_motion_of_all_that_stayed": 8.77, "potential_energy": 11.16, "taken_up_by_friction": 30.4, "lost_by_the_total's_error": -1.43}, "some_steps": {"columns": ["fs", "the projectile's depth, Å", "its kinetic energy, eV", "its nearest atom, Å", "the slab's kinetic energy, eV", "the potential energy, eV"], "rows": [[0.8, -3.2, 50.01, "F 3.25", 0.0, -0.01], [5.0, -2.55, 49.85, "F 2.60", 0.0, 0.13], [9.2, -1.9, 48.0, "F 1.98", 0.04, 1.91], [13.5, -1.29, 36.2, "F 1.47", 2.01, 11.74], [16.2, -0.96, 23.31, "F 1.37", 9.0, 17.69], [20.2, -0.62, 11.96, "F 1.58", 22.0, 16.01], [29.4, -0.14, 8.72, "H 2.03", 31.55, 9.75], [39.9, 0.33, 7.05, "O 2.18", 26.09, 16.98], [95.5, 0.95, 0.33, "H 2.48", 17.23, 30.83], [131.1, 0.38, 0.89, "H 1.79", 13.31, 31.23], [157.7, -0.17, 1.14, "H 2.50", 16.26, 25.57], [210.6, -1.3, 1.15, "F 3.52", 14.84, 21.97], [250.8, null, null, null, 15.11, 18.21], [454.1, null, null, null, 9.46, 11.19]]}}, "the_hardest_collision": {"about": "The step with the greatest force on the projectile, before anything had left. Its potential energy counts from the slab at rest and the projectile far away, and is a single point in each method on r²SCAN's structures.", "fs": 16.2, "depth_Å": -0.96, "nearest_atom": "F", "distance_Å": 1.37, "r²SCAN_force_eV_per_Å": 48.8, "the_projectile's_kinetic_energy_eV": 23.31, "potential_energy_eV": {"r²SCAN": 17.69, "r²SCAN+rVV10": 17.57, "PBEsol": 17.03, "RPBE": 18.06}, "the_methods'_spread": "1.03 eV, which is 2% of the impact's energy"}, "afterwards": {"about": "The slab was relaxed in r²SCAN to forces of 0.07 eV/Å, which can leave a few tenths of an eV of strain. The lasting energy is that of this slab, and of each atom or group that was taken out, relaxed and at rest, over the untouched slab's and the free projectile's. The other methods' are single points on r²SCAN's structures.", "lasting_energy_eV (negative is downhill)": {"r²SCAN": 0.28, "r²SCAN+rVV10": 0.29, "PBEsol": 0.28, "RPBE": 0.22}, "methods_on_its_sign": "they agree", "starting_places_with_no_like_atom_within_1_Å": "2 H", "the_furthest_moves_of_over_1_Å": ["H from 4.25 4.74 -0.16 to 5.55 5.72 -0.19", "H from 2.90 2.79 0.03 to 3.98 3.99 0.00", "H from 1.25 -3.26 -0.18 to 2.53 -2.35 -0.02", "H from 0.07 -5.26 0.00 to 1.05 -4.03 -0.07", "H from 0.58 1.60 -0.09 to 1.82 2.44 -0.20"]}, "starting_structure": {"about": "36 atoms at and beneath the first contact, relaxed in r²SCAN. All places are in Cartesian Å, with x and y from the aim, and z from the host's top. The line of flight crosses x = y = 0 at z = 2.23.", "cell": [[6.439, 11.153, 0.0], [-12.878, 0.0, 0.0], [0.0, 0.0, 23.5]], "r²SCAN_gap_on_these_k-points_eV": 6.53, "atoms": ["F -4.22 1.12 0.16", "F -0.58 4.36 0.15", "F -3.37 -3.58 0.06", "H 2.90 2.79 0.03", "O 1.03 -5.03 0.00", "F 0.36 -0.22 -0.02", "O 3.86 3.00 -0.02", "H 0.58 1.60 -0.09", "H 1.25 -3.26 -0.18", "O 1.03 2.40 -0.43", "O 1.71 -2.43 -0.45", "F -2.94 -0.91 -0.62", "Si 0.21 3.67 -1.03", "Si -2.54 -4.30 -1.06", "Si -3.53 0.47 -1.09", "Si 1.11 -1.12 -1.11", "Si 4.68 2.14 -1.13", "O 1.38 4.61 -1.59", "O -1.35 -3.35 -1.60", "O -2.31 1.37 -1.62", "O 2.35 -0.25 -1.68", "O -0.84 3.39 -2.23", "O -4.60 0.30 -2.29", "O 0.05 -1.30 -2.33", "O 3.72 1.84 -2.39", "Si -1.87 2.32 -2.86", "Si -0.95 -2.44 -2.88", "Si 2.71 0.70 -2.93", "O 1.40 1.41 -3.54", "O -2.26 -1.75 -3.54", "O 2.35 -3.35 -3.54", "O -1.16 1.46 -4.02", "O -0.23 -3.33 -4.02", "O 3.42 -0.15 -4.11", "Si 0.29 1.21 -4.69", "O 0.32 -0.28 -5.31"]}, "notes_on_the_results": {"doubts": ["The total energy rose by up to 1.43 eV (3% of the impact's energy)."]}, "run_times": ["r²SCAN relaxation in VASP (138 atoms): 1,604 s on 32 vCPUs (Intel Xeon).", "single points of a free atom or molecule in VASP, in several spin states (r²SCAN) (1 atoms): 32 s on 16 vCPUs (AMD EPYC).", "a leg of a r²SCAN trajectory in VASP, 3 runs (139 atoms): 3,559 to 7,259 s each on 32 vCPUs (AMD EPYC).", "single points in VASP (r²SCAN, r²SCAN+rVV10, PBEsol, RPBE), 3 runs (138 to 139 atoms): 386 to 462 s each on 32 vCPUs (AMD EPYC, Intel Xeon).", "single points of a free atom or molecule in VASP, in several spin states (r²SCAN, r²SCAN+rVV10, PBEsol, RPBE) (1 atoms): 54 s on 16 vCPUs (AMD EPYC).", "r²SCAN relaxation in VASP, after an impact, 2 runs (138 atoms): 1,239 to 3,624 s each on 32 vCPUs (AMD EPYC).", "r²SCAN single point in VASP, with Bader's charges by critic2 (138 atoms): 198 s on 32 vCPUs (AMD EPYC)."]}